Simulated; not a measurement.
{"series": "Competing phases: rock-salt MO with 4 Ca for M in 16 formula units, with its cations in a quasi-random order, stress-free", "what_changes": "M", "about": "These values are gathered from the members' own records, and the series may have further members that aren't given here. A pair of members is compared in the methods that have both. The methods disagree on it if two put it in opposite orders, each by more than any stated margin, and it's otherwise too close to tell if one is within that margin. Signs are counted likewise. A percentage is null where the mean size is within the margin. Agreement between methods doesn't show that they're right.", "quantities": [{"quantity": "its energy over the compounds into which it could split, in meV per formula unit", "methods_and_checks": ["DFT in VASP at 0 K, in small ordered cells, from structures that the learned potential PET-MAD proposed. Each functional has its own relaxations, but for HSE06, which is on the r²SCAN+rVV10 structures. For such cells it has no check against measurements. A doped cell is one arrangement in one shape of cell, either of which can decide the sign of a change."], "members": [{"member": "Ba", "r²SCAN+rVV10": 149.4, "PBEsol": 130.4, "LDA": 139.6, "HSE06": 143.2}, {"member": "Mg", "note": "As the cell repeats, its added Ca atoms form endless rows of sites under 4 Å apart.", "r²SCAN+rVV10": 182.9, "PBEsol": 150.0, "LDA": 156.4, "HSE06": 178.1}], "agreement": {"margin": 1.5, "all methods": {"on_each_member's_sign": {"agree": 2, "disagree": 0}, "on_each_pair's_order": {"agree": 1, "disagree": 0}}, "PBEsol against r²SCAN+rVV10": {"on_each_member's_sign": {"agree": 2, "disagree": 0}, "on_each_pair's_order": {"agree": 1, "disagree": 0}, "mean_difference": -26.0, "mean_absolute_difference_as_percent_of_the_mean_size": 15.6, "mean_absolute_difference_in_changes_between_members_as_percent_of_their_mean_size": 41.5}, "LDA against r²SCAN+rVV10": {"on_each_member's_sign": {"agree": 2, "disagree": 0}, "on_each_pair's_order": {"agree": 1, "disagree": 0}, "mean_difference": -18.2, "mean_absolute_difference_as_percent_of_the_mean_size": 10.9, "mean_absolute_difference_in_changes_between_members_as_percent_of_their_mean_size": 49.9}, "HSE06 against r²SCAN+rVV10": {"on_each_member's_sign": {"agree": 2, "disagree": 0}, "on_each_pair's_order": {"agree": 1, "disagree": 0}, "mean_difference": -5.5, "mean_absolute_difference_as_percent_of_the_mean_size": 3.3, "mean_absolute_difference_in_changes_between_members_as_percent_of_their_mean_size": 4.2}}}]}